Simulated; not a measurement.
{"formula": "Y2CuN", "space_group": "Cmcm", "property": "orbital make-up of the electronic states", "method": {"name": "r²SCAN, with Löwdin's projections of the states", "program": "our DFT code", "known_error": "In our tests on 61 crystals, our DFT code and VASP agreed within 0.05 eV on a centre and 1 point on a share nine times in ten, but another choice of orbitals often changes a share by 10 to 60% of itself, and typically moves a centre by 0.1 eV, or by 0.3 for an early metal's d and 0.7 for a metal's p."}, "notes": ["Our DFT code projects the states on free atoms' orbitals, made orthogonal by Löwdin's method, and our own script averages over energy, so counts and shares are approximate.", "A shell's centre is the mean energy of the middle 80% of its filled states, over all its element's atoms, and its marks are the means around their 10% and 90% points. Its count includes its share of the bonds, so a formally empty shell has one too.", "What a shell has below the lowest energy that is counted, as in the 2s bands of N, O and F, is left out, so its count can be short.", "Energies are from the Fermi level, and states are counted down to −12 eV. A shell may have gaps between its marks, so its centre is a mean and needn't be a level. Weight in a distant band can pull a mark far out, and the centre too.", "Densities of states are of both spins, and are converged to about 5%, except beside narrow peaks and in dips. Those at the Fermi level are averaged over about 0.1 eV, so beside a steep edge they take in its tail.", "The rest of the states lies in shells that aren't named, such as most elements' outer s, or in no orbital, as between the atoms. Most metals' empty p shells aren't projected on, so their neighbours' counts and shares take in part of that weight.", "The d shell of Y is wide enough to take in part of the neighbours' states, so its weight in the filled states and at the Fermi level can be too high."], "caution": "The crystal's structure or ground state is in some doubt; see the notes after the results.", "values": {"filled_shells": {"Y 4d": {"electrons_per_atom": 1.9, "centre_eV": -2.5, "lower_mark_eV": -4.5, "upper_mark_eV": -0.3}, "Cu 3d": {"electrons_per_atom": 9.7, "centre_eV": -3.17, "lower_mark_eV": -3.7, "upper_mark_eV": -2.6}, "N 2p": {"electrons_per_atom": 4.1, "centre_eV": -3.55, "lower_mark_eV": -4.6, "upper_mark_eV": -2.7}}, "states_at_the_fermi_level_per_eV_per_atom": 0.44, "mean_states_per_eV_per_atom_in_ranges_from_the_fermi_level": {"−1.5 to 0 eV": 0.34, "−0.3 to 0 eV": 0.42, "0 to 0.3 eV": 0.4, "0 to 1.5 eV": 0.48}, "shares_at_the_fermi_level_percent": {"Y 4d": 72, "N 2p": 4, "Cu 3d": 4, "the rest": 20}, "states_at_the_fermi_level_per_eV_per_atom_of_its_element": {"Y 4d": 0.64, "Cu 3d": 0.062, "N 2p": 0.075}}, "structure": {"cell": {"a": 3.509, "b": 16.967, "c": 4.822}, "sites": [["Y", "4c", 0, 0.0911, 0.25], ["Y", "4c", 0, 0.2939, 0.25], ["Cu", "4c", 0, 0.4639, 0.25], ["N", "4c", 0, 0.698, 0.25]], "relaxed_in": "r²SCAN", "starting_structure": "a guess, made by putting other elements into a known structure and scaling its cell"}, "ground_state": {"method": "r²SCAN", "program": "our DFT code", "energy_above_hull_meV_per_atom": 112, "magnetic_order": "ferromagnetic", "kind_of_order_is_decided_in_this_method": false}, "notes_on_the_results": {"notes": ["Within 1.5 eV of the Fermi level the density of states, per eV and atom and averaged over about 0.1 eV, is highest (0.61) at +0.75 eV. Within 1.5 eV of the Fermi level it is lowest (0.088) at −1.40 eV.", "The remaining notes are on the crystal's structure and ground state.", "The magnetic order is undecided, since the lowest states are too close to rank with confidence. DFT often gives a metal weak moments that the real one lacks, so this one's may not be real."]}, "run_times": {"this_property": ["Our DFT code, r²SCAN single point with density of states (8 atoms, 800 k-points, 5,054-point k-mesh for the density of states, spin-polarised): 73 s on 16 vCPUs (AMD EPYC)."]}}